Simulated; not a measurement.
{"formula": "Sr4SnI4", "space_group": "C2/m", "property": "Bader charges", "method": {"name": "r²SCAN+rVV10, with Bader's analysis of the density", "program": "our DFT code", "known_error": "In our tests on over 100 crystals, our DFT code's and VASP's mean charges of an element differed by 0.01 e in the median, and by about 0.3 e at most, in perchlorates, where our DFT code's match a calculation with all the electrons."}, "notes": ["A Bader charge is not an oxidation state: in a salt it's usually smaller, and in an alloy it also counts how the atoms share the space.", "Our own script averages the atoms' charges, and gives any maximum of the density on a bond between two like atoms of a non-metal or metalloid to those atoms.", "The values leave out spin–orbit coupling."], "caution": "The crystal's structure or ground state is in some doubt; see the notes after the results.", "structure": {"cell": {"a": 15.753, "b": 4.816, "c": 11.434, "beta": 118.91}, "sites": [["Sr", "4i", 0.1854, 0, 0.285], ["Sr", "4i", 0.4128, 0, 0.0963], ["Sn", "2a", 0, 0, 0], ["I", "4i", 0.195, 0, 0.7931], ["I", "4i", 0.3905, 0, 0.5817]], "relaxed_in": "r²SCAN+rVV10", "starting_structure": "a guess, made by putting other elements into another crystal's structure, and relaxing or resizing it with learned potentials"}, "values": {"mean_charges_e": {"Sr": 1.44, "Sn": -2.38, "I": -0.84}, "mean_basin_volumes_Å3": {"Sr": 21.9, "Sn": 60.5, "I": 56.6}}, "ground_state": {"method": "r²SCAN+rVV10", "program": "our DFT code", "energy_above_hull_meV_per_atom": 0, "magnetic_order": "none"}, "notes_on_the_results": {"notes": ["The remaining notes are on the crystal's structure and ground state.", "In r²SCAN+rVV10, a gap as narrow as this crystal's is often half the real one, or less."]}, "run_times": {"this_property": ["Our DFT code, r²SCAN+rVV10 single point with Bader charges (9 atoms, 108 k-points): 58 s on 4 vCPUs (Intel Xeon)."]}}